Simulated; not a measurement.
{"material": "amorphous Si₈₁Sr₁₃Ta₆ oxide", "family": "silicate, aluminate and oxynitride glasses", "design": {"Al": 0, "Mg": 0, "Sr": 13, "La": 0, "Y": 0, "Sc": 0, "Ta": 6, "Ti": 0, "nitrogen": 0}, "nominal_atomic_percent": {"Si": 27.93, "Sr": 4.48, "Ta": 2.07, "O": 65.52}, "method": "One small cell of this glass, which a learned potential quenched from the melt. r²SCAN in the DFT code relaxed the atoms without spin, in a cell whose volume the potential had set, and HSE06 was run on the result. A gap lies between a cell's highest filled and lowest empty levels at Γ, so tail and defect states count. The formation energy is from the elements' crystals and O₂ and N₂ molecules, with no correction. The quench is many orders of magnitude faster than any real melt's, and the glass has no hydrogen or pores, so a deposited film may be denser or lighter. This composition may crystallise or unmix when it is really melted.", "check_against_measurements": "None of these values has been checked against measurements.", "atoms_in_the_cell": {"O": 52, "Si": 22, "Sr": 3, "Ta": 2}, "shows_crystalline_order": false, "formation_energy_ev_per_atom": -2.965, "r2scan_gap_ev": 3.737, "hse06_gap_ev": 4.915, "relaxation": {"converged": true, "steps": 10, "energy_change_ev": -0.208, "largest_force_left_ev_per_angstrom": 0.053}, "structure_from_the_learned_potential": {"cubic_cell_side_angstrom": 10.612, "positions_angstrom": {"O": [[6.115, 5.625, 2.484], [6.476, 6.15, 7.939], [2.981, 1.769, 1.943], [9.502, 7.381, 10.218], [2.822, 4.034, 6.092], [0.869, 2.389, 6.681], [1.211, 1.146, 0.041], [9.89, 5.947, 4.287], [5.657, 3.084, 1.873], [0.242, 4.954, 6.451], [0.244, 10.358, 6.109], [5.656, 9.98, 9.148], [9.883, 9.965, 0.095], [1.421, 7.552, 4.384], [2.672, 9.875, 2.646], [5.862, 0.578, 0.98], [9.764, 3.253, 4.822], [5.474, 4.777, 6.085], [8.797, 3.382, 8.627], [8.985, 0.67, 4.63], [2.932, 3.196, 10.326], [3.785, 4.914, 1.562], [3.751, 8.947, 5.141], [1.397, 5.483, 2.691], [1.737, 9.144, 0.272], [10.487, 7.579, 2.283], [2.963, 7.379, 1.865], [3.702, 0.755, 10.162], [1.909, 5.602, 0.039], [6.153, 6.051, 10.531], [0.935, 10.059, 8.612], [1.656, 4.364, 8.439], [8.42, 5.1, 1.09], [7.492, 7.611, 1.58], [6.148, 3.791, 9.08], [7.621, 1.53, 2.6], [8.165, 5.046, 6.085], [5.325, 0.102, 6.586], [4.298, 4.27, 3.923], [7.66, 9.712, 7.412], [1.268, 1.244, 3.883], [4.376, 9.131, 0.732], [7.535, 2.319, 0.072], [2.751, 0.137, 6.772], [6.88, 9.873, 4.028], [3.537, 6.437, 5.408], [6.711, 7.107, 5.409], [4.089, 5.334, 9.077], [6.847, 1.509, 8.224], [1.864, 8.299, 6.812], [8.965, 9.812, 2.493], [3.803, 0.833, 4.421]], "Si": [[0.752, 10.255, 10.188], [1.432, 9.871, 7.113], [8.016, 0.162, 3.373], [2.615, 7.776, 5.459], [5.741, 5.336, 9.139], [9.603, 4.767, 5.404], [2.704, 0.797, 3.212], [2.752, 4.616, 9.613], [2.692, 1.744, 0.329], [6.687, 1.929, 1.364], [0.482, 6.623, 3.428], [7.43, 2.75, 9.093], [6.727, 5.817, 6.344], [7.16, 6.019, 1.214], [2.496, 5.854, 1.551], [5.004, 4.411, 2.48], [4.962, 10.418, 10.511], [2.886, 8.916, 1.352], [3.987, 10.493, 5.751], [4.026, 4.866, 5.399], [6.439, 10.606, 7.822], [1.415, 3.908, 6.896]], "Sr": [[9.92, 5.048, 9.844], [8.547, 8.793, 5.618], [5.601, 8.011, 3.448]], "Ta": [[9.246, 8.402, 1.095], [10.587, 1.519, 5.2]]}}, "structure_relaxed_by_dft": {"cubic_cell_side_angstrom": 10.612, "positions_angstrom": {"O": [[6.055, 5.657, 2.493], [6.532, 6.062, 7.949], [2.997, 1.791, 1.947], [9.5, 7.263, 10.324], [2.894, 4.012, 6.144], [0.898, 2.392, 6.632], [1.215, 1.139, 0.07], [9.892, 5.937, 4.262], [5.594, 3.125, 1.818], [0.317, 4.947, 6.37], [0.261, 10.392, 6.116], [5.673, 9.988, 9.183], [9.907, 9.908, 0.025], [1.442, 7.524, 4.381], [2.661, 9.894, 2.604], [5.84, 0.577, 1.056], [9.818, 3.243, 4.775], [5.527, 4.78, 6.032], [8.728, 3.413, 8.663], [9.069, 0.631, 4.512], [2.902, 3.202, 10.327], [3.747, 4.939, 1.534], [3.76, 8.93, 5.116], [1.316, 5.53, 2.589], [1.774, 9.143, 0.231], [10.437, 7.7, 2.376], [2.926, 7.394, 1.846], [3.71, 0.753, 10.189], [1.914, 5.624, 10.593], [6.104, 6.073, 10.526], [1.002, 10.112, 8.594], [1.643, 4.327, 8.426], [8.298, 5.016, 1.121], [7.48, 7.589, 1.581], [6.097, 3.753, 9.195], [7.488, 1.63, 2.728], [8.225, 5.013, 6.089], [5.355, 0.035, 6.589], [4.236, 4.304, 3.907], [7.695, 9.73, 7.504], [1.317, 1.25, 3.86], [4.406, 9.123, 0.746], [7.531, 2.259, 0.103], [2.782, 0.149, 6.721], [6.875, 9.927, 4.148], [3.529, 6.426, 5.459], [6.805, 7.109, 5.459], [4.083, 5.318, 9.015], [6.818, 1.525, 8.224], [1.856, 8.321, 6.786], [8.69, 9.896, 2.298], [3.867, 0.799, 4.383]], "Si": [[0.77, 10.254, 10.176], [1.468, 9.901, 7.094], [7.934, 0.206, 3.362], [2.629, 7.771, 5.458], [5.741, 5.306, 9.154], [9.64, 4.749, 5.373], [2.751, 0.794, 3.198], [2.753, 4.614, 9.574], [2.7, 1.744, 0.334], [6.65, 1.952, 1.395], [0.458, 6.654, 3.416], [7.393, 2.738, 9.138], [6.788, 5.792, 6.351], [7.107, 6.014, 1.208], [2.465, 5.88, 1.498], [4.966, 4.44, 2.47], [4.982, 10.426, 10.543], [2.909, 8.924, 1.324], [4.033, 10.473, 5.73], [4.054, 4.869, 5.413], [6.453, 10.608, 7.855], [1.448, 3.893, 6.875]], "Sr": [[9.881, 4.903, 10.017], [8.58, 8.85, 5.698], [5.72, 8.018, 3.501]], "Ta": [[9.225, 8.399, 1.076], [10.61, 1.504, 5.147]]}}, "run_times": ["a learned potential's quench at 7 K/ps in LAMMPS, 4 melts to a run, 4 runs (400 atoms): 3,422 to 3,495 s each on 4 vCPUs (AMD EPYC).", "a learned potential's quench of 6 small cells in LAMMPS (79 atoms): 175 s on 4 vCPUs (AMD EPYC).", "r²SCAN relaxation, 6 runs (79 to 81 atoms): 57 to 227 s each on 16 vCPUs (AMD EPYC, Intel Xeon).", "r²SCAN single point, 6 runs (79 to 81 atoms): 7 to 16 s each on 16 vCPUs (AMD EPYC, Intel Xeon).", "HSE06 single point, 6 runs (79 to 81 atoms): 13 to 47 s each on 16 vCPUs (AMD EPYC, Intel Xeon)."]}